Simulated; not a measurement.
{"property": "segregation of a dopant, solute or vacancy to a planar fault", "host": "BAs", "host_structure": "zinc-blende", "fault": "coherent twin boundary on (1 1 1)", "guest": "Be on a site of B, at a charge of −1", "series": ["Guests on sites of B at the coherent twin boundary on (1 1 1) in zinc-blende BAs"], "definition": "A segregation energy is that of the cell with the guest at a site, less that with it at the reference, 7.3 Å from the fault's middle. A negative one means that the fault binds the guest. The twin is a rotated one, which keeps the crystal's polarity. The cell has a uniform background of opposite charge, and no free carriers. The record is for this charge alone, which needn't be the stable one. The fault is polar: in r²SCAN an electron's potential energy steps by −0.027 eV across it, as the height rises towards the cation face. So a negative guest lies 0.027 eV higher anywhere below the fault, until free carriers screen the step. Its energies are shifted to count from the crystal on the other side, with the repeated cell's own field taken out. Every method takes r²SCAN's step, so they agree more than they otherwise would. ", "method": "r²SCAN in VASP 6.6.1, with plane waves and PAW, in a fixed periodic cell of 288 sites, in which the faults lie 17 Å apart and the guest 11.7 Å from its images. The learned potential PET-MAD, which knows no charge, relaxed 24 starts, with the guest or its neighbours pushed off each site. r²SCAN relaxed every atom, from each ideal site, shaken and without symmetry. It took the PAW files As, B and Be, and our own optimiser moved the atoms. Any Bader charges are critic2's, on VASP's grid, and any moments are within the PAW spheres. The plane waves had a cutoff of 400 eV, with Gaussian smearing of 0.01 eV, and energies are taken to zero width. The k-mesh was 2×2×1, shifted off Γ. Each final structure was run with and without spin, unless it had closed shells and a gap of over 0.4 eV, and the lower state kept. HSE06 and PBEsol repeated the main sites as single points on r²SCAN's structures, at 400 and 400 eV. The structures were scaled by 0.998 for PBEsol, which brings the pure host to that functional's own volume. HSE06 began from r²SCAN's spin, at the one k-point (¼, ¼, ¼) and with a coarser grid for the orbitals, and its energies add r²SCAN's change from those to its own mesh and grid. There is no spin–orbit coupling, and no vibration or temperature. Neighbours are listed out to 2.53 Å, or to 1.22 times the nearest one's distance if that is more. The clean fault's and the perfect crystal's values are from smaller cells, with their own meshes and cutoffs. VASP's warning BRMIX is harmless where it comes from starting a charged cell with neutral atoms' densities.", "known_errors": "No segregation energy has been checked against a measurement. Wider or longer cells moved ten guests' energies by 0.003 eV (3%) on average, and at most by 0.019. A search with about three times the starts, and harder shakes, changed one of 32 cases drawn at random by over 0.01 eV: an interstitial H, by 0.08. None of those guests had a lone pair. Any checks and tests that are quoted were made in another program, our DFT code, on like cells. On 33 cases in semiconductors, the two programs' segregation energies differed on average by 0.005 eV (2%) in r²SCAN and 0.004 (2%) in HSE06, and at most by 0.04 of 1.5 eV.", "segregation_energy_on_the_site_nearest_the_fault's_middle_eV": {"r2SCAN": -0.013, "HSE06": -0.014, "PBEsol": -0.011}, "agreement": "The methods agree on the sign. They span 0.003, or 24% of their mean size.", "lowest_site_near_the_fault": {"height_ang": 1.74, "segregation_energy_eV": {"r2SCAN": -0.027, "HSE06": -0.028, "PBEsol": -0.028}}, "sites": [{"height_ang": -1.05, "segregation_energy_eV": {"r2SCAN": -0.013, "HSE06": -0.014, "PBEsol": -0.011}, "r2SCAN": {"without_the_guest": {"stacking": "hexagonal", "neighbours_ang": "3 As at 2.073, 1 As at 2.094"}, "neighbours_ang": "3 As at 2.134, 1 As at 2.155", "move_off_the_site_ang": 0.0, "bader_charge_e": 1.5, "gap_on_a_mesh_that_misses_the_band_edges_eV": 1.32}}, {"height_ang": 1.74, "segregation_energy_eV": {"r2SCAN": -0.027, "HSE06": -0.028, "PBEsol": -0.028}, "r2SCAN": {"without_the_guest": {"stacking": "cubic", "neighbours_ang": "1 As at 2.069, 3 As at 2.074"}, "neighbours_ang": "4 As at 2.136", "move_off_the_site_ang": 0.01, "bader_charge_e": 1.5, "gap_on_a_mesh_that_misses_the_band_edges_eV": 1.32}}, {"height_ang": -3.81, "segregation_energy_eV": {"r2SCAN": 0.031}, "r2SCAN": {"without_the_guest": {"stacking": "cubic", "neighbours_ang": "4 As at 2.073"}, "neighbours_ang": "4 As at 2.132", "move_off_the_site_ang": 0.01, "bader_charge_e": 1.5, "gap_on_a_mesh_that_misses_the_band_edges_eV": 1.34}}, {"height_ang": 4.5, "segregation_energy_eV": {"r2SCAN": 0.005}, "r2SCAN": {"without_the_guest": {"stacking": "cubic", "neighbours_ang": "4 As at 2.072"}, "neighbours_ang": "4 As at 2.132", "move_off_the_site_ang": 0.0, "bader_charge_e": 1.5, "gap_on_a_mesh_that_misses_the_band_edges_eV": 1.35}}, {"height_ang": -6.57, "segregation_energy_eV": {"r2SCAN": 0.027}, "r2SCAN": {"without_the_guest": {"stacking": "cubic", "neighbours_ang": "4 As at 2.073"}, "neighbours_ang": "4 As at 2.133", "move_off_the_site_ang": 0.0, "bader_charge_e": 1.5, "gap_on_a_mesh_that_misses_the_band_edges_eV": 1.36}}, {"height_ang": 7.27, "role": "the reference", "stands_at_eV": 0.0, "r2SCAN": {"without_the_guest": {"stacking": "cubic", "neighbours_ang": "4 As at 2.073"}, "neighbours_ang": "4 As at 2.133", "move_off_the_site_ang": 0.0, "bader_charge_e": 1.5, "gap_on_a_mesh_that_misses_the_band_edges_eV": 1.36}}], "clean_fault_r2SCAN": {"energy_mJ_per_m2": 15.7, "expansion_along_the_normal_ang": 0.021, "volume_for_each_site_ang3": 13.73}, "perfect_crystal_r2SCAN": {"space_group": "F-43m (216)", "unstrained_cell_to_which_the_indices_refer": {"a_ang": 4.787, "b_ang": 4.787, "c_ang": 4.787, "alpha": 90.0, "beta": 90.0, "gamma": 90.0}, "bulk_modulus_at_fixed_shape_and_sites_GPa": 142, "unstrained_gap_on_its_own_denser_mesh_eV": 1.4}, "structures_r2SCAN": {"about": "The atoms are those nearest the guest, in Å from it, with z along the fault's normal.", "cell_ang": [[10.154, -5.862, 0.0], [0.0, 11.725, 0.0], [0.0, 0.0, 33.204]], "at_a_height_of_-1.05_ang": ["Be 0.000 0.000 0.000", "As 1.741 1.005 -0.716", "As 0.000 -2.010 -0.716", "As -1.741 1.005 -0.716", "As 0.000 0.000 2.155", "B 1.718 2.942 -0.017", "B 3.407 0.017 -0.017", "B -1.689 -2.959 -0.017", "B 1.689 -2.958 -0.017", "B -3.407 0.017 -0.017", "B -1.717 2.942 -0.017", "B 1.716 0.990 -2.777", "B 0.000 -1.981 -2.777", "B -1.715 0.990 -2.777", "B -1.692 0.977 2.815", "B 1.692 0.977 2.815", "B 0.000 -1.954 2.815"], "at_the_reference": ["Be 0.000 0.000 0.000", "As 1.741 1.005 -0.710", "As 0.000 -2.011 -0.709", "As -1.741 1.005 -0.710", "As 0.000 -0.001 2.136", "B 1.717 2.942 -0.011", "B 3.406 0.015 -0.011", "B -1.689 -2.957 -0.011", "B 0.000 -1.980 -2.771", "B 1.690 -2.957 -0.011", "B -3.406 0.015 -0.011", "B -1.715 2.942 -0.011", "B 1.715 0.991 -2.772", "B -1.691 -0.977 2.792", "B -1.715 0.990 -2.772", "B 1.692 -0.977 2.792", "B 0.000 1.953 2.792"]}, "run_times": ["r²SCAN relaxation of the perfect crystal, in VASP (2 atoms): 78 s on 16 vCPUs (AMD EPYC).", "r²SCAN relaxation of a fault, with single points of it and of the perfect crystal, in VASP, 2 runs (24 to 52 atoms): 210 to 814 s each on 32 vCPUs (AMD EPYC).", "a search of a guest's sites and forms on the learned potential PET-MAD (288 atoms): 119 s on 16 vCPUs (Intel Xeon).", "r²SCAN runs of the wide cell without a guest, in VASP, 2 runs (288 atoms): 1,071 to 4,587 s each on 32 vCPUs (Intel Xeon).", "r²SCAN relaxation and single point of a guest at one site, in VASP, 6 runs (288 atoms): 2,576 to 4,711 s each on 32 vCPUs (AMD EPYC, Intel Xeon).", "HSE06 single points on r²SCAN's structures, in VASP, 3 runs (288 atoms): 4,585 to 5,308 s each on 32 vCPUs (AMD EPYC, Intel Xeon).", "PBEsol search for the perfect crystal's volume, in VASP (2 atoms): 12 s on 16 vCPUs (AMD EPYC).", "PBEsol single points on r²SCAN's structures, in VASP, 3 runs (288 atoms): 358 to 515 s each on 32 vCPUs (AMD EPYC)."]}